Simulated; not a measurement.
{"series": "Thermal ALD on Mo(110) from Mo((CH3)3CN)2(N(CH3)2)2", "what_changes": "the co-reactant", "about": "These values are gathered from the members' own records, and the series may have further members that aren't given here. A pair of members is compared in the methods that have both. The methods disagree on it if two put it in opposite orders, each by more than any stated margin, and it's otherwise too close to tell if one is within that margin. Signs are counted likewise. A percentage is null where the mean size is within the margin. Agreement between methods doesn't show that they're right.", "quantities": [{"quantity": "the lowest temperature at which the film grows, limited or not, in K", "methods_and_checks": ["Our own mean-field simulations of thermal ALD on one face of the film, every 25 °C from 50 to 650 °C, with rate constants from plane-wave DFT: rev-vdW-DF2's structures and vibrations, and each functional's single points. Doses are 10 Pa of the precursor for 2 s and 100 Pa of each co-reactant for 10 s. optB88-vdW is close kin to rev-vdW-DF2, and RPBE has no dispersion, which can give a molecule a false barrier to landing. The model has only the film's own surface and buries free carbon only where a quantity says so, so it can miss the decomposition that ends a real window. It assumes that by-products never return, so that an uphill cycle can run, that a dose of Si or B limits itself, and that just one layer of a compound film can react in a cycle, and mixes freely. It also assumes that H and a co-reactant's own species don't crowd the precursor's, though in DFT's layers they do. Many windows rest on that, so a note gives rev-vdW-DF2's value with shared crowding where it differs. Each cycle has its own list of steps, whose choice can change a carbon-bearing precursor's growth hundreds of times, and decide whether there is any. A full layer can jam, since a step's products need their whole size in it, which can give a false lack of growth. Growth can be very sensitive to those sizes: making one residue 7% smaller cut one cycle's a hundredfold, and giving fragments that differ only in H their own sizes, in place of one, moved some onsets by over 200 K, in several functionals alike. Growth counts as the film's where it's near its composition, the precursor doesn't go on depositing with its residues, and no one foreign solid stays favoured, with over one atom a nm² of its foreign elements on the face, through all the doses (in unlimited growth, the precursor's) of the last cycle, or of most of the last ones where they swing. One usually is after some dose, so a real film may be impure. Growth doesn't count as self-limited where a longer dose of the precursor, or of a co-reactant with Al or Zn, was found to raise the deposit steeply, to several layers. All four functionals put every checked deposition from a halide, a carbonyl or RuO4 too far uphill, by about half of its enthalpy's mean size, so a lack of growth, or etching, may be false even where they agree. This model missed our pass mark against published processes (70% of each outcome right, and temperatures within 50 K, better than guessing their median and 75% in order). So did an earlier version, whose cases guided its changes. It ran at its own doses, on flat faces, and is fitted to no case, but wasn't built blind to any. Growth counted, self-limited or not, at any temperature that the paper tried, unless one foreign solid stayed favoured. The figures are rev-vdW-DF2's. Its new cases are too few for a pass. Of 6 processes that grew the metal, it grew it in 3, but all of those are just old cases with one more dose. In 6 that grew an oxide or a nitride, it grew no metal, but nothing else either. For 7 precursors, its temperatures of decomposition were a mean 219 K from the published ones (42% of the absolute temperature; +162 K with its sign), or 120 K (23%; +40 K) if their carbon can become graphite, against 85 K for guessing their median. Many of the published ones are only upper bounds, and one is disputed. On the old cases, which are no test of the changes, it grew the metal in 19 of the 24 that did (RPBE in 4, and rev-vdW-DF2 in 2 if every adsorbate crowds every other), and wrongly in 3 of the 11 that didn't. It was off by 78 K (16%; +58 K) in 18 lowest reported temperatures of growth, against 47 K for guessing, and by 267 K (50%; +255 K) in 8 of decomposition, or 126 K (24%; +37 K) with graphite, against 86 K. Temperatures outside 50 to 650 °C count as those ends, and without graphite 9 of the 15 precursors didn't decompose below 650 °C. Most of the processes that grew the metal burn the ligands of Ru, Rh or Ir, and none confirms the model's growth from a chloride, or of a silicide or an aluminide. The model also missed our pass mark on published processes for Co, Cu, Ni, Pt, W and four nitrides, with no silicide or aluminide among them. They were listed beforehand, but the model was then changed after runs on closely related cycles, and a few weren't calculated. In rev-vdW-DF2 it grew the metal in 13 of 15 that did (7 if every adsorbate crowds every other, and 4 in RPBE), though two of those were only a Cu precursor's own decomposition. The count stayed at 13 until more of nitrogen's steps were added, which made it 14, but that came after these results had been seen, so the gain is no test. It grew the metal in just 2 of 12 more that had been set aside as poorer tests. It grew a conducting nitride in 2 of 10 that did, and only from 450 °C. Of 28 that gave an oxide, another nitride or nothing, it wrongly grew the conductor in 11 (4 with that crowding), and nothing in 14. With O₂ or O₃ as the only co-reactant, all 12 processes of Co, Cu, Ni and W really gave oxides, but it gave the metal in 7. It was off by a mean 122 K (23% of the absolute temperature; +89 K with its sign) in 11 lowest reported temperatures of growth, most of all on the nitrides, against 79 K for guessing their median. In 11 temperatures of decomposition, many only bounds and none on Cu or Ni, it was off by 264 K (51%; +264 K), or 135 K (26%; +84 K) with graphite, against 66 K. Those figures count as 650 °C the 2 that didn't grow below that, and the 7 that didn't decompose (1 with graphite)."], "members": [{"member": "(CH3)2NNH2", "note": "None up to 923 K in rev-vdW-DF2, r²SCAN+rVV10, optB88-vdW and RPBE. The precursor's carbon has no sink in the model's main runs, so any that stays shuts the face, and limits the growth by assumption. A lack of deposition by the precursor alone, or a window's upper end, is therefore no sign that it's stable. In the other limit, if its carbon can also become graphite with no barrier, which may be too easy, the precursor alone first goes on depositing at 550 °C in rev-vdW-DF2. Only bare C atoms and chains become graphite, so any other fragments can jam the face, and delay that by over 100 K. Near or below the simulated amounts of C*, DFT's layers rebuild the face or react, so their saturation is unsure, and a real face may go on reacting."}, {"member": "(CH3)3CNH2", "note": "None up to 923 K in rev-vdW-DF2, r²SCAN+rVV10, optB88-vdW and RPBE. The precursor's carbon has no sink in the model's main runs, so any that stays shuts the face, and limits the growth by assumption. A lack of deposition by the precursor alone, or a window's upper end, is therefore no sign that it's stable. In the other limit, if its carbon can also become graphite with no barrier, which may be too easy, the precursor alone first goes on depositing at 550 °C in rev-vdW-DF2. Only bare C atoms and chains become graphite, so any other fragments can jam the face, and delay that by over 100 K. Near or below the simulated amounts of C*, DFT's layers rebuild the face or react, so their saturation is unsure, and a real face may go on reacting."}, {"member": "Al(CH3)3", "note": "None up to 923 K in rev-vdW-DF2, r²SCAN+rVV10, optB88-vdW and RPBE. The precursor's carbon has no sink in the model's main runs, so any that stays shuts the face, and limits the growth by assumption. A lack of deposition by the precursor alone, or a window's upper end, is therefore no sign that it's stable. In the other limit, if its carbon can also become graphite with no barrier, which may be too easy, the precursor alone first goes on depositing at 550 °C in rev-vdW-DF2. Only bare C atoms and chains become graphite, so any other fragments can jam the face, and delay that by over 100 K. Near or below the simulated amounts of C*, DFT's layers rebuild the face or react, so their saturation is unsure, and a real face may go on reacting."}, {"member": "AlH3(N(CH3)3)", "note": "None up to 923 K in rev-vdW-DF2, r²SCAN+rVV10, optB88-vdW and RPBE. The precursor's carbon has no sink in the model's main runs, so any that stays shuts the face, and limits the growth by assumption. A lack of deposition by the precursor alone, or a window's upper end, is therefore no sign that it's stable. In the other limit, if its carbon can also become graphite with no barrier, which may be too easy, the precursor alone first goes on depositing at 550 °C in rev-vdW-DF2. Only bare C atoms and chains become graphite, so any other fragments can jam the face, and delay that by over 100 K."}, {"member": "B2H6", "note": "None up to 923 K in rev-vdW-DF2, r²SCAN+rVV10, optB88-vdW and RPBE. The precursor's carbon has no sink in the model's main runs, so any that stays shuts the face, and limits the growth by assumption. A lack of deposition by the precursor alone, or a window's upper end, is therefore no sign that it's stable. In the other limit, if its carbon can also become graphite with no barrier, which may be too easy, the precursor alone first goes on depositing at 550 °C in rev-vdW-DF2. Only bare C atoms and chains become graphite, so any other fragments can jam the face, and delay that by over 100 K. Near or below the simulated amounts of C*, DFT's layers rebuild the face or react, so their saturation is unsure, and a real face may go on reacting."}, {"member": "CH3CH(CH3)OH", "note": "None up to 923 K in rev-vdW-DF2, r²SCAN+rVV10, optB88-vdW and RPBE. The precursor's carbon has no sink in the model's main runs, so any that stays shuts the face, and limits the growth by assumption. A lack of deposition by the precursor alone, or a window's upper end, is therefore no sign that it's stable. In the other limit, if its carbon can also become graphite with no barrier, which may be too easy, the precursor alone first goes on depositing at 550 °C in rev-vdW-DF2. Only bare C atoms and chains become graphite, so any other fragments can jam the face, and delay that by over 100 K. Near or below the simulated amounts of C*, DFT's layers rebuild the face or react, so their saturation is unsure, and a real face may go on reacting."}, {"member": "CH3CH2I and then H2", "note": "None up to 923 K in rev-vdW-DF2, r²SCAN+rVV10, optB88-vdW and RPBE. The precursor's carbon has no sink in the model's main runs, so any that stays shuts the face, and limits the growth by assumption. A lack of deposition by the precursor alone, or a window's upper end, is therefore no sign that it's stable. In the other limit, if its carbon can also become graphite with no barrier, which may be too easy, the precursor alone first goes on depositing at 550 °C in rev-vdW-DF2. Only bare C atoms and chains become graphite, so any other fragments can jam the face, and delay that by over 100 K."}, {"member": "CH3CH2OH", "note": "None up to 923 K in rev-vdW-DF2, r²SCAN+rVV10, optB88-vdW and RPBE. The precursor's carbon has no sink in the model's main runs, so any that stays shuts the face, and limits the growth by assumption. A lack of deposition by the precursor alone, or a window's upper end, is therefore no sign that it's stable. In the other limit, if its carbon can also become graphite with no barrier, which may be too easy, the precursor alone first goes on depositing at 550 °C in rev-vdW-DF2. Only bare C atoms and chains become graphite, so any other fragments can jam the face, and delay that by over 100 K. Near or below the simulated amounts of C*, DFT's layers rebuild the face or react, so their saturation is unsure, and a real face may go on reacting."}, {"member": "CH3OH", "note": "None up to 923 K in rev-vdW-DF2, r²SCAN+rVV10, optB88-vdW and RPBE. The precursor's carbon has no sink in the model's main runs, so any that stays shuts the face, and limits the growth by assumption. A lack of deposition by the precursor alone, or a window's upper end, is therefore no sign that it's stable. In the other limit, if its carbon can also become graphite with no barrier, which may be too easy, the precursor alone first goes on depositing at 550 °C in rev-vdW-DF2. Only bare C atoms and chains become graphite, so any other fragments can jam the face, and delay that by over 100 K. Near or below the simulated amounts of C*, DFT's layers rebuild the face or react, so their saturation is unsure, and a real face may go on reacting."}, {"member": "H2", "note": "None up to 923 K in rev-vdW-DF2, r²SCAN+rVV10, optB88-vdW and RPBE. The precursor's carbon has no sink in the model's main runs, so any that stays shuts the face, and limits the growth by assumption. A lack of deposition by the precursor alone, or a window's upper end, is therefore no sign that it's stable. In the other limit, if its carbon can also become graphite with no barrier, which may be too easy, the precursor alone first goes on depositing at 550 °C in rev-vdW-DF2. Only bare C atoms and chains become graphite, so any other fragments can jam the face, and delay that by over 100 K."}, {"member": "H2O", "note": "None up to 923 K in RPBE. With shared crowding, none. At 550 °C rev-vdW-DF2 favours solid MoC after Mo((CH3)3CN)2(N(CH3)2)2, by 0.26 eV an atom; and MoO2 after H2O, by 0.87 eV an atom. The model keeps such atoms on top, for another dose to remove, so a real film may be less pure, or that solid. The precursor's carbon has no sink in the model's main runs, so any that stays shuts the face, and limits the growth by assumption. A lack of deposition by the precursor alone, or a window's upper end, is therefore no sign that it's stable. In the other limit, if its carbon can also become graphite with no barrier, which may be too easy, the precursor alone first goes on depositing at 550 °C in rev-vdW-DF2. Only bare C atoms and chains become graphite, so any other fragments can jam the face, and delay that by over 100 K. Near or below the simulated amounts of C* and O*, DFT's layers rebuild the face or react, so their saturation is unsure, and a real face may go on reacting.", "rev-vdW-DF2": 823.0, "r²SCAN+rVV10": 898.0, "optB88-vdW": 848.0}, {"member": "H2O2", "note": "None up to 923 K in RPBE. With shared crowding, none. At 550 °C rev-vdW-DF2 favours solid MoO2 after H2O2, by 1.36 eV an atom. The model keeps such atoms on top, for another dose to remove, so a real film may be less pure, or that solid. The precursor's carbon has no sink in the model's main runs, so any that stays shuts the face, and limits the growth by assumption. A lack of deposition by the precursor alone, or a window's upper end, is therefore no sign that it's stable. In the other limit, if its carbon can also become graphite with no barrier, which may be too easy, the precursor alone first goes on depositing at 550 °C in rev-vdW-DF2. Only bare C atoms and chains become graphite, so any other fragments can jam the face, and delay that by over 100 K. Near or below the simulated amounts of O*, DFT's layers rebuild the face or react, so their saturation is unsure, and a real face may go on reacting.", "rev-vdW-DF2": 823.0, "r²SCAN+rVV10": 898.0, "optB88-vdW": 823.0}, {"member": "HCHO", "note": "None up to 923 K in rev-vdW-DF2, r²SCAN+rVV10, optB88-vdW and RPBE. The cycles already deposit from 798 K in rev-vdW-DF2 (solid MoC), 873 K in r²SCAN+rVV10 (solid MoC) and 798 K in optB88-vdW (solid MoC), and only the favouring of that solid keeps this from counting. How much of it would form wasn't calculated. The precursor's carbon has no sink in the model's main runs, so any that stays shuts the face, and limits the growth by assumption. A lack of deposition by the precursor alone, or a window's upper end, is therefore no sign that it's stable. In the other limit, if its carbon can also become graphite with no barrier, which may be too easy, the precursor alone first goes on depositing at 550 °C in rev-vdW-DF2. Only bare C atoms and chains become graphite, so any other fragments can jam the face, and delay that by over 100 K. In rev-vdW-DF2 and optB88-vdW the equations couldn't be integrated at some temperatures up to 400 °C, which count as giving no growth. Near or below the simulated amounts of O*, DFT's layers rebuild the face or react, so their saturation is unsure, and a real face may go on reacting."}, {"member": "HCOOH", "note": "None up to 923 K in RPBE. With shared crowding, none. At 550 °C rev-vdW-DF2 favours solid MoC after Mo((CH3)3CN)2(N(CH3)2)2, by 0.26 eV an atom; and MoO2 after HCOOH, by 0.64 eV an atom. The model keeps such atoms on top, for another dose to remove, so a real film may be less pure, or that solid. The precursor's carbon has no sink in the model's main runs, so any that stays shuts the face, and limits the growth by assumption. A lack of deposition by the precursor alone, or a window's upper end, is therefore no sign that it's stable. In the other limit, if its carbon can also become graphite with no barrier, which may be too easy, the precursor alone first goes on depositing at 550 °C in rev-vdW-DF2. Only bare C atoms and chains become graphite, so any other fragments can jam the face, and delay that by over 100 K. Near or below the simulated amounts of O*, DFT's layers rebuild the face or react, so their saturation is unsure, and a real face may go on reacting.", "rev-vdW-DF2": 823.0, "r²SCAN+rVV10": 898.0, "optB88-vdW": 848.0}, {"member": "HI and then H2", "note": "None up to 923 K in rev-vdW-DF2, r²SCAN+rVV10, optB88-vdW and RPBE. The precursor's carbon has no sink in the model's main runs, so any that stays shuts the face, and limits the growth by assumption. A lack of deposition by the precursor alone, or a window's upper end, is therefore no sign that it's stable. In the other limit, if its carbon can also become graphite with no barrier, which may be too easy, the precursor alone first goes on depositing at 550 °C in rev-vdW-DF2. Only bare C atoms and chains become graphite, so any other fragments can jam the face, and delay that by over 100 K."}, {"member": "N2H4", "note": "None up to 923 K in rev-vdW-DF2, r²SCAN+rVV10, optB88-vdW and RPBE. With shared crowding, 873 K. The cycles already deposit from 748 K in rev-vdW-DF2 (solid MoC), 798 K in r²SCAN+rVV10 (solid MoC) and 748 K in optB88-vdW (solid MoC), and only the favouring of that solid keeps this from counting. How much of it would form wasn't calculated. The precursor's carbon has no sink in the model's main runs, so any that stays shuts the face, and limits the growth by assumption. A lack of deposition by the precursor alone, or a window's upper end, is therefore no sign that it's stable. In the other limit, if its carbon can also become graphite with no barrier, which may be too easy, the precursor alone first goes on depositing at 550 °C in rev-vdW-DF2. Only bare C atoms and chains become graphite, so any other fragments can jam the face, and delay that by over 100 K. Near or below the simulated amounts of C*, CN* and N*, DFT's layers rebuild the face or react, so their saturation is unsure, and a real face may go on reacting."}, {"member": "N2O", "note": "None up to 923 K in RPBE. With shared crowding, none. The cycles already deposit from 748 K in rev-vdW-DF2 (solid MoN), 823 K in r²SCAN+rVV10 (solid MoN) and 723 K in optB88-vdW (solid MoN), and only the favouring of that solid keeps this from counting. How much of it would form wasn't calculated. The precursor's carbon has no sink in the model's main runs, so any that stays shuts the face, and limits the growth by assumption. A lack of deposition by the precursor alone, or a window's upper end, is therefore no sign that it's stable. In the other limit, if its carbon can also become graphite with no barrier, which may be too easy, the precursor alone first goes on depositing at 550 °C in rev-vdW-DF2. Only bare C atoms and chains become graphite, so any other fragments can jam the face, and delay that by over 100 K. Near or below the simulated amounts of CN* and O*, DFT's layers rebuild the face or react, so their saturation is unsure, and a real face may go on reacting.", "rev-vdW-DF2": 823.0, "r²SCAN+rVV10": 898.0, "optB88-vdW": 773.0}, {"member": "NH3", "note": "None up to 923 K in rev-vdW-DF2, r²SCAN+rVV10, optB88-vdW and RPBE. The precursor's carbon has no sink in the model's main runs, so any that stays shuts the face, and limits the growth by assumption. A lack of deposition by the precursor alone, or a window's upper end, is therefore no sign that it's stable. In the other limit, if its carbon can also become graphite with no barrier, which may be too easy, the precursor alone first goes on depositing at 550 °C in rev-vdW-DF2. Only bare C atoms and chains become graphite, so any other fragments can jam the face, and delay that by over 100 K. Near or below the simulated amounts of C*, DFT's layers rebuild the face or react, so their saturation is unsure, and a real face may go on reacting."}, {"member": "NH3 and then H2", "note": "None up to 923 K in rev-vdW-DF2, r²SCAN+rVV10, optB88-vdW and RPBE. The precursor's carbon has no sink in the model's main runs, so any that stays shuts the face, and limits the growth by assumption. A lack of deposition by the precursor alone, or a window's upper end, is therefore no sign that it's stable. In the other limit, if its carbon can also become graphite with no barrier, which may be too easy, the precursor alone first goes on depositing at 550 °C in rev-vdW-DF2. Only bare C atoms and chains become graphite, so any other fragments can jam the face, and delay that by over 100 K. Near or below the simulated amounts of CN*, DFT's layers rebuild the face or react, so their saturation is unsure, and a real face may go on reacting."}, {"member": "O2", "note": "None up to 923 K in RPBE. With shared crowding, none. At 550 °C rev-vdW-DF2 favours solid MoO2 after O2, by 1.39 eV an atom. The model keeps such atoms on top, for another dose to remove, so a real film may be less pure, or that solid. With O2 or O3 alone, all 12 checked published processes of Co, Cu, Ni and W gave oxides, which can't grow in these cycles, so the growth of metallic Mo is probably false. The precursor's carbon has no sink in the model's main runs, so any that stays shuts the face, and limits the growth by assumption. A lack of deposition by the precursor alone, or a window's upper end, is therefore no sign that it's stable. In the other limit, if its carbon can also become graphite with no barrier, which may be too easy, the precursor alone first goes on depositing at 550 °C in rev-vdW-DF2. Only bare C atoms and chains become graphite, so any other fragments can jam the face, and delay that by over 100 K. Near or below the simulated amounts of O*, DFT's layers rebuild the face or react, so their saturation is unsure, and a real face may go on reacting.", "rev-vdW-DF2": 823.0, "r²SCAN+rVV10": 898.0, "optB88-vdW": 823.0}, {"member": "O2 and then CH3OH", "note": "None up to 923 K in RPBE. With shared crowding, none. At 550 °C rev-vdW-DF2 favours solid MoC after Mo((CH3)3CN)2(N(CH3)2)2, by 0.28 eV an atom; and MoO2 after O2, by 1.39 eV an atom; and MoC after CH3OH, by 0.28 eV an atom. The model keeps such atoms on top, for another dose to remove, so a real film may be less pure, or that solid. The precursor's carbon has no sink in the model's main runs, so any that stays shuts the face, and limits the growth by assumption. A lack of deposition by the precursor alone, or a window's upper end, is therefore no sign that it's stable. In the other limit, if its carbon can also become graphite with no barrier, which may be too easy, the precursor alone first goes on depositing at 550 °C in rev-vdW-DF2. Only bare C atoms and chains become graphite, so any other fragments can jam the face, and delay that by over 100 K. Near or below the simulated amounts of CN* and O*, DFT's layers rebuild the face or react, so their saturation is unsure, and a real face may go on reacting.", "rev-vdW-DF2": 823.0, "r²SCAN+rVV10": 873.0, "optB88-vdW": 823.0}, {"member": "O2 and then H2", "note": "None up to 923 K in RPBE. With shared crowding, none. At 550 °C rev-vdW-DF2 favours solid MoC after Mo((CH3)3CN)2(N(CH3)2)2, by 0.26 eV an atom; and MoO2 after O2, by 1.39 eV an atom. The model keeps such atoms on top, for another dose to remove, so a real film may be less pure, or that solid. The precursor's carbon has no sink in the model's main runs, so any that stays shuts the face, and limits the growth by assumption. A lack of deposition by the precursor alone, or a window's upper end, is therefore no sign that it's stable. In the other limit, if its carbon can also become graphite with no barrier, which may be too easy, the precursor alone first goes on depositing at 550 °C in rev-vdW-DF2. Only bare C atoms and chains become graphite, so any other fragments can jam the face, and delay that by over 100 K. Near or below the simulated amounts of O*, DFT's layers rebuild the face or react, so their saturation is unsure, and a real face may go on reacting.", "rev-vdW-DF2": 823.0, "r²SCAN+rVV10": 898.0, "optB88-vdW": 823.0}, {"member": "O2 and then NH3", "note": "None up to 923 K in RPBE. With shared crowding, none. The cycles already deposit from 748 K in rev-vdW-DF2 (solid MoN), 823 K in r²SCAN+rVV10 (solid MoN) and 723 K in optB88-vdW (solid MoN), and only the favouring of that solid keeps this from counting. How much of it would form wasn't calculated. The precursor's carbon has no sink in the model's main runs, so any that stays shuts the face, and limits the growth by assumption. A lack of deposition by the precursor alone, or a window's upper end, is therefore no sign that it's stable. In the other limit, if its carbon can also become graphite with no barrier, which may be too easy, the precursor alone first goes on depositing at 550 °C in rev-vdW-DF2. Only bare C atoms and chains become graphite, so any other fragments can jam the face, and delay that by over 100 K. Near or below the simulated amounts of CN* and O*, DFT's layers rebuild the face or react, so their saturation is unsure, and a real face may go on reacting.", "rev-vdW-DF2": 823.0, "r²SCAN+rVV10": 898.0, "optB88-vdW": 823.0}, {"member": "O3", "note": "None up to 923 K in RPBE. With shared crowding, none. At 500 °C rev-vdW-DF2 favours solid MoC after Mo((CH3)3CN)2(N(CH3)2)2, by 0.28 eV an atom; and MoO2 after O3, by 1.58 eV an atom. The model keeps such atoms on top, for another dose to remove, so a real film may be less pure, or that solid. With O2 or O3 alone, all 12 checked published processes of Co, Cu, Ni and W gave oxides, which can't grow in these cycles, so the growth of metallic Mo is probably false. The precursor's carbon has no sink in the model's main runs, so any that stays shuts the face, and limits the growth by assumption. A lack of deposition by the precursor alone, or a window's upper end, is therefore no sign that it's stable. In the other limit, if its carbon can also become graphite with no barrier, which may be too easy, the precursor alone first goes on depositing at 550 °C in rev-vdW-DF2. Only bare C atoms and chains become graphite, so any other fragments can jam the face, and delay that by over 100 K. Near or below the simulated amounts of O*, DFT's layers rebuild the face or react, so their saturation is unsure, and a real face may go on reacting.", "rev-vdW-DF2": 773.0, "r²SCAN+rVV10": 873.0, "optB88-vdW": 748.0}, {"member": "O3 and then H2", "note": "None up to 923 K in RPBE. With shared crowding, none. At 525 °C rev-vdW-DF2 favours solid MoC after Mo((CH3)3CN)2(N(CH3)2)2, by 0.28 eV an atom; and MoO2 after O3, by 1.57 eV an atom. The model keeps such atoms on top, for another dose to remove, so a real film may be less pure, or that solid. The precursor's carbon has no sink in the model's main runs, so any that stays shuts the face, and limits the growth by assumption. A lack of deposition by the precursor alone, or a window's upper end, is therefore no sign that it's stable. In the other limit, if its carbon can also become graphite with no barrier, which may be too easy, the precursor alone first goes on depositing at 550 °C in rev-vdW-DF2. Only bare C atoms and chains become graphite, so any other fragments can jam the face, and delay that by over 100 K. Near or below the simulated amounts of O*, DFT's layers rebuild the face or react, so their saturation is unsure, and a real face may go on reacting.", "rev-vdW-DF2": 798.0, "r²SCAN+rVV10": 873.0, "optB88-vdW": 773.0}, {"member": "Si2H6", "note": "None up to 923 K in rev-vdW-DF2, r²SCAN+rVV10, optB88-vdW and RPBE. The precursor's carbon has no sink in the model's main runs, so any that stays shuts the face, and limits the growth by assumption. A lack of deposition by the precursor alone, or a window's upper end, is therefore no sign that it's stable. In the other limit, if its carbon can also become graphite with no barrier, which may be too easy, the precursor alone first goes on depositing at 550 °C in rev-vdW-DF2. Only bare C atoms and chains become graphite, so any other fragments can jam the face, and delay that by over 100 K. Near or below the simulated amounts of C*, DFT's layers rebuild the face or react, so their saturation is unsure, and a real face may go on reacting."}, {"member": "SiH(CH3)3", "note": "None up to 923 K in rev-vdW-DF2, r²SCAN+rVV10, optB88-vdW and RPBE. The precursor's carbon has no sink in the model's main runs, so any that stays shuts the face, and limits the growth by assumption. A lack of deposition by the precursor alone, or a window's upper end, is therefore no sign that it's stable. In the other limit, if its carbon can also become graphite with no barrier, which may be too easy, the precursor alone first goes on depositing at 550 °C in rev-vdW-DF2. Only bare C atoms and chains become graphite, so any other fragments can jam the face, and delay that by over 100 K. Near or below the simulated amounts of C*, DFT's layers rebuild the face or react, so their saturation is unsure, and a real face may go on reacting."}, {"member": "SiH4", "note": "None up to 923 K in rev-vdW-DF2, r²SCAN+rVV10, optB88-vdW and RPBE. The precursor's carbon has no sink in the model's main runs, so any that stays shuts the face, and limits the growth by assumption. A lack of deposition by the precursor alone, or a window's upper end, is therefore no sign that it's stable. In the other limit, if its carbon can also become graphite with no barrier, which may be too easy, the precursor alone first goes on depositing at 550 °C in rev-vdW-DF2. Only bare C atoms and chains become graphite, so any other fragments can jam the face, and delay that by over 100 K. Near or below the simulated amounts of C*, DFT's layers rebuild the face or react, so their saturation is unsure, and a real face may go on reacting."}, {"member": "Zn(C2H5)2", "note": "None up to 923 K in rev-vdW-DF2, r²SCAN+rVV10, optB88-vdW and RPBE. The precursor's carbon has no sink in the model's main runs, so any that stays shuts the face, and limits the growth by assumption. A lack of deposition by the precursor alone, or a window's upper end, is therefore no sign that it's stable. In the other limit, if its carbon can also become graphite with no barrier, which may be too easy, the precursor alone first goes on depositing at 550 °C in rev-vdW-DF2. Only bare C atoms and chains become graphite, so any other fragments can jam the face, and delay that by over 100 K. Zn leaves as fast as its vapour pressure in the model allows at 50 to 100 °C in rev-vdW-DF2; 200 to 250 °C in r²SCAN+rVV10; 50 to 100 °C in optB88-vdW. That rate is an upper bound, and the pressure can be several powers of ten off, so any etching, onset or end of growth there is unsure."}, {"member": "chd", "note": "None up to 923 K in rev-vdW-DF2, r²SCAN+rVV10, optB88-vdW and RPBE. The precursor's carbon has no sink in the model's main runs, so any that stays shuts the face, and limits the growth by assumption. A lack of deposition by the precursor alone, or a window's upper end, is therefore no sign that it's stable. In the other limit, if its carbon can also become graphite with no barrier, which may be too easy, the precursor alone first goes on depositing at 550 °C in rev-vdW-DF2. Only bare C atoms and chains become graphite, so any other fragments can jam the face, and delay that by over 100 K."}], "agreement": {"margin": 25.0, "all methods": {"on_each_member's_sign": {"agree": 10, "disagree": 0}, "on_each_pair's_order": {"agree": 0, "disagree": 0, "too_close_to_tell": 45}}, "r²SCAN+rVV10 against rev-vdW-DF2": {"on_each_member's_sign": {"agree": 10, "disagree": 0}, "on_each_pair's_order": {"agree": 0, "disagree": 0, "too_close_to_tell": 45}, "mean_difference": 75.0, "mean_absolute_difference_as_percent_of_the_mean_size": 9.2, "mean_absolute_difference_in_changes_between_members_as_percent_of_their_mean_size": null}, "optB88-vdW against rev-vdW-DF2": {"on_each_member's_sign": {"agree": 10, "disagree": 0}, "on_each_pair's_order": {"agree": 7, "disagree": 0, "too_close_to_tell": 38}, "mean_difference": -5.0, "mean_absolute_difference_as_percent_of_the_mean_size": 1.8, "mean_absolute_difference_in_changes_between_members_as_percent_of_their_mean_size": null}}}, {"quantity": "the width of the film's window of self-limited growth up to 400 °C, in K (25 for each temperature in it)", "methods_and_checks": ["Our own mean-field simulations of thermal ALD on one face of the film, every 25 °C from 50 to 650 °C, with rate constants from plane-wave DFT: rev-vdW-DF2's structures and vibrations, and each functional's single points. Doses are 10 Pa of the precursor for 2 s and 100 Pa of each co-reactant for 10 s. optB88-vdW is close kin to rev-vdW-DF2, and RPBE has no dispersion, which can give a molecule a false barrier to landing. The model has only the film's own surface and buries free carbon only where a quantity says so, so it can miss the decomposition that ends a real window. It assumes that by-products never return, so that an uphill cycle can run, that a dose of Si or B limits itself, and that just one layer of a compound film can react in a cycle, and mixes freely. It also assumes that H and a co-reactant's own species don't crowd the precursor's, though in DFT's layers they do. Many windows rest on that, so a note gives rev-vdW-DF2's value with shared crowding where it differs. Each cycle has its own list of steps, whose choice can change a carbon-bearing precursor's growth hundreds of times, and decide whether there is any. A full layer can jam, since a step's products need their whole size in it, which can give a false lack of growth. Growth can be very sensitive to those sizes: making one residue 7% smaller cut one cycle's a hundredfold, and giving fragments that differ only in H their own sizes, in place of one, moved some onsets by over 200 K, in several functionals alike. Growth counts as the film's where it's near its composition, the precursor doesn't go on depositing with its residues, and no one foreign solid stays favoured, with over one atom a nm² of its foreign elements on the face, through all the doses (in unlimited growth, the precursor's) of the last cycle, or of most of the last ones where they swing. One usually is after some dose, so a real film may be impure. Growth doesn't count as self-limited where a longer dose of the precursor, or of a co-reactant with Al or Zn, was found to raise the deposit steeply, to several layers. All four functionals put every checked deposition from a halide, a carbonyl or RuO4 too far uphill, by about half of its enthalpy's mean size, so a lack of growth, or etching, may be false even where they agree. This model missed our pass mark against published processes (70% of each outcome right, and temperatures within 50 K, better than guessing their median and 75% in order). So did an earlier version, whose cases guided its changes. It ran at its own doses, on flat faces, and is fitted to no case, but wasn't built blind to any. Growth counted, self-limited or not, at any temperature that the paper tried, unless one foreign solid stayed favoured. The figures are rev-vdW-DF2's. Its new cases are too few for a pass. Of 6 processes that grew the metal, it grew it in 3, but all of those are just old cases with one more dose. In 6 that grew an oxide or a nitride, it grew no metal, but nothing else either. For 7 precursors, its temperatures of decomposition were a mean 219 K from the published ones (42% of the absolute temperature; +162 K with its sign), or 120 K (23%; +40 K) if their carbon can become graphite, against 85 K for guessing their median. Many of the published ones are only upper bounds, and one is disputed. On the old cases, which are no test of the changes, it grew the metal in 19 of the 24 that did (RPBE in 4, and rev-vdW-DF2 in 2 if every adsorbate crowds every other), and wrongly in 3 of the 11 that didn't. It was off by 78 K (16%; +58 K) in 18 lowest reported temperatures of growth, against 47 K for guessing, and by 267 K (50%; +255 K) in 8 of decomposition, or 126 K (24%; +37 K) with graphite, against 86 K. Temperatures outside 50 to 650 °C count as those ends, and without graphite 9 of the 15 precursors didn't decompose below 650 °C. Most of the processes that grew the metal burn the ligands of Ru, Rh or Ir, and none confirms the model's growth from a chloride, or of a silicide or an aluminide. The model also missed our pass mark on published processes for Co, Cu, Ni, Pt, W and four nitrides, with no silicide or aluminide among them. They were listed beforehand, but the model was then changed after runs on closely related cycles, and a few weren't calculated. In rev-vdW-DF2 it grew the metal in 13 of 15 that did (7 if every adsorbate crowds every other, and 4 in RPBE), though two of those were only a Cu precursor's own decomposition. The count stayed at 13 until more of nitrogen's steps were added, which made it 14, but that came after these results had been seen, so the gain is no test. It grew the metal in just 2 of 12 more that had been set aside as poorer tests. It grew a conducting nitride in 2 of 10 that did, and only from 450 °C. Of 28 that gave an oxide, another nitride or nothing, it wrongly grew the conductor in 11 (4 with that crowding), and nothing in 14. With O₂ or O₃ as the only co-reactant, all 12 processes of Co, Cu, Ni and W really gave oxides, but it gave the metal in 7. It was off by a mean 122 K (23% of the absolute temperature; +89 K with its sign) in 11 lowest reported temperatures of growth, most of all on the nitrides, against 79 K for guessing their median. In 11 temperatures of decomposition, many only bounds and none on Cu or Ni, it was off by 264 K (51%; +264 K), or 135 K (26%; +84 K) with graphite, against 66 K. Those figures count as 650 °C the 2 that didn't grow below that, and the 7 that didn't decompose (1 with graphite)."], "members": [{"member": "(CH3)2NNH2", "note": "The precursor's carbon has no sink in the model's main runs, so any that stays shuts the face, and limits the growth by assumption. A lack of deposition by the precursor alone, or a window's upper end, is therefore no sign that it's stable. In the other limit, if its carbon can also become graphite with no barrier, which may be too easy, the precursor alone first goes on depositing at 550 °C in rev-vdW-DF2. Only bare C atoms and chains become graphite, so any other fragments can jam the face, and delay that by over 100 K. Near or below the simulated amounts of C*, DFT's layers rebuild the face or react, so their saturation is unsure, and a real face may go on reacting.", "rev-vdW-DF2": 0.0, "r²SCAN+rVV10": 0.0, "optB88-vdW": 0.0, "RPBE": 0.0}, {"member": "(CH3)3CNH2", "note": "The precursor's carbon has no sink in the model's main runs, so any that stays shuts the face, and limits the growth by assumption. A lack of deposition by the precursor alone, or a window's upper end, is therefore no sign that it's stable. In the other limit, if its carbon can also become graphite with no barrier, which may be too easy, the precursor alone first goes on depositing at 550 °C in rev-vdW-DF2. Only bare C atoms and chains become graphite, so any other fragments can jam the face, and delay that by over 100 K. Near or below the simulated amounts of C*, DFT's layers rebuild the face or react, so their saturation is unsure, and a real face may go on reacting.", "rev-vdW-DF2": 0.0, "r²SCAN+rVV10": 0.0, "optB88-vdW": 0.0, "RPBE": 0.0}, {"member": "Al(CH3)3", "note": "The precursor's carbon has no sink in the model's main runs, so any that stays shuts the face, and limits the growth by assumption. A lack of deposition by the precursor alone, or a window's upper end, is therefore no sign that it's stable. In the other limit, if its carbon can also become graphite with no barrier, which may be too easy, the precursor alone first goes on depositing at 550 °C in rev-vdW-DF2. Only bare C atoms and chains become graphite, so any other fragments can jam the face, and delay that by over 100 K. Near or below the simulated amounts of C*, DFT's layers rebuild the face or react, so their saturation is unsure, and a real face may go on reacting.", "rev-vdW-DF2": 0.0, "r²SCAN+rVV10": 0.0, "optB88-vdW": 0.0, "RPBE": 0.0}, {"member": "AlH3(N(CH3)3)", "note": "The precursor's carbon has no sink in the model's main runs, so any that stays shuts the face, and limits the growth by assumption. A lack of deposition by the precursor alone, or a window's upper end, is therefore no sign that it's stable. In the other limit, if its carbon can also become graphite with no barrier, which may be too easy, the precursor alone first goes on depositing at 550 °C in rev-vdW-DF2. Only bare C atoms and chains become graphite, so any other fragments can jam the face, and delay that by over 100 K.", "rev-vdW-DF2": 0.0, "r²SCAN+rVV10": 0.0, "optB88-vdW": 0.0, "RPBE": 0.0}, {"member": "B2H6", "note": "The precursor's carbon has no sink in the model's main runs, so any that stays shuts the face, and limits the growth by assumption. A lack of deposition by the precursor alone, or a window's upper end, is therefore no sign that it's stable. In the other limit, if its carbon can also become graphite with no barrier, which may be too easy, the precursor alone first goes on depositing at 550 °C in rev-vdW-DF2. Only bare C atoms and chains become graphite, so any other fragments can jam the face, and delay that by over 100 K. Near or below the simulated amounts of C*, DFT's layers rebuild the face or react, so their saturation is unsure, and a real face may go on reacting.", "rev-vdW-DF2": 0.0, "r²SCAN+rVV10": 0.0, "optB88-vdW": 0.0, "RPBE": 0.0}, {"member": "CH3CH(CH3)OH", "note": "The precursor's carbon has no sink in the model's main runs, so any that stays shuts the face, and limits the growth by assumption. A lack of deposition by the precursor alone, or a window's upper end, is therefore no sign that it's stable. In the other limit, if its carbon can also become graphite with no barrier, which may be too easy, the precursor alone first goes on depositing at 550 °C in rev-vdW-DF2. Only bare C atoms and chains become graphite, so any other fragments can jam the face, and delay that by over 100 K. Near or below the simulated amounts of C*, DFT's layers rebuild the face or react, so their saturation is unsure, and a real face may go on reacting.", "rev-vdW-DF2": 0.0, "r²SCAN+rVV10": 0.0, "optB88-vdW": 0.0, "RPBE": 0.0}, {"member": "CH3CH2I and then H2", "note": "The precursor's carbon has no sink in the model's main runs, so any that stays shuts the face, and limits the growth by assumption. A lack of deposition by the precursor alone, or a window's upper end, is therefore no sign that it's stable. In the other limit, if its carbon can also become graphite with no barrier, which may be too easy, the precursor alone first goes on depositing at 550 °C in rev-vdW-DF2. Only bare C atoms and chains become graphite, so any other fragments can jam the face, and delay that by over 100 K.", "rev-vdW-DF2": 0.0, "r²SCAN+rVV10": 0.0, "optB88-vdW": 0.0, "RPBE": 0.0}, {"member": "CH3CH2OH", "note": "The precursor's carbon has no sink in the model's main runs, so any that stays shuts the face, and limits the growth by assumption. A lack of deposition by the precursor alone, or a window's upper end, is therefore no sign that it's stable. In the other limit, if its carbon can also become graphite with no barrier, which may be too easy, the precursor alone first goes on depositing at 550 °C in rev-vdW-DF2. Only bare C atoms and chains become graphite, so any other fragments can jam the face, and delay that by over 100 K. Near or below the simulated amounts of C*, DFT's layers rebuild the face or react, so their saturation is unsure, and a real face may go on reacting.", "rev-vdW-DF2": 0.0, "r²SCAN+rVV10": 0.0, "optB88-vdW": 0.0, "RPBE": 0.0}, {"member": "CH3OH", "note": "The precursor's carbon has no sink in the model's main runs, so any that stays shuts the face, and limits the growth by assumption. A lack of deposition by the precursor alone, or a window's upper end, is therefore no sign that it's stable. In the other limit, if its carbon can also become graphite with no barrier, which may be too easy, the precursor alone first goes on depositing at 550 °C in rev-vdW-DF2. Only bare C atoms and chains become graphite, so any other fragments can jam the face, and delay that by over 100 K. Near or below the simulated amounts of C*, DFT's layers rebuild the face or react, so their saturation is unsure, and a real face may go on reacting.", "rev-vdW-DF2": 0.0, "r²SCAN+rVV10": 0.0, "optB88-vdW": 0.0, "RPBE": 0.0}, {"member": "H2", "note": "The precursor's carbon has no sink in the model's main runs, so any that stays shuts the face, and limits the growth by assumption. A lack of deposition by the precursor alone, or a window's upper end, is therefore no sign that it's stable. In the other limit, if its carbon can also become graphite with no barrier, which may be too easy, the precursor alone first goes on depositing at 550 °C in rev-vdW-DF2. Only bare C atoms and chains become graphite, so any other fragments can jam the face, and delay that by over 100 K.", "rev-vdW-DF2": 0.0, "r²SCAN+rVV10": 0.0, "optB88-vdW": 0.0, "RPBE": 0.0}, {"member": "H2O", "note": "The precursor's carbon has no sink in the model's main runs, so any that stays shuts the face, and limits the growth by assumption. A lack of deposition by the precursor alone, or a window's upper end, is therefore no sign that it's stable. In the other limit, if its carbon can also become graphite with no barrier, which may be too easy, the precursor alone first goes on depositing at 550 °C in rev-vdW-DF2. Only bare C atoms and chains become graphite, so any other fragments can jam the face, and delay that by over 100 K. Near or below the simulated amounts of C* and O*, DFT's layers rebuild the face or react, so their saturation is unsure, and a real face may go on reacting.", "rev-vdW-DF2": 0.0, "r²SCAN+rVV10": 0.0, "optB88-vdW": 0.0, "RPBE": 0.0}, {"member": "H2O2", "note": "The precursor's carbon has no sink in the model's main runs, so any that stays shuts the face, and limits the growth by assumption. A lack of deposition by the precursor alone, or a window's upper end, is therefore no sign that it's stable. In the other limit, if its carbon can also become graphite with no barrier, which may be too easy, the precursor alone first goes on depositing at 550 °C in rev-vdW-DF2. Only bare C atoms and chains become graphite, so any other fragments can jam the face, and delay that by over 100 K. Near or below the simulated amounts of O*, DFT's layers rebuild the face or react, so their saturation is unsure, and a real face may go on reacting.", "rev-vdW-DF2": 0.0, "r²SCAN+rVV10": 0.0, "optB88-vdW": 0.0, "RPBE": 0.0}, {"member": "HCHO", "note": "The precursor's carbon has no sink in the model's main runs, so any that stays shuts the face, and limits the growth by assumption. A lack of deposition by the precursor alone, or a window's upper end, is therefore no sign that it's stable. In the other limit, if its carbon can also become graphite with no barrier, which may be too easy, the precursor alone first goes on depositing at 550 °C in rev-vdW-DF2. Only bare C atoms and chains become graphite, so any other fragments can jam the face, and delay that by over 100 K. In rev-vdW-DF2 and optB88-vdW the equations couldn't be integrated at some temperatures up to 400 °C, which count as giving no growth. Near or below the simulated amounts of O*, DFT's layers rebuild the face or react, so their saturation is unsure, and a real face may go on reacting.", "rev-vdW-DF2": 0.0, "r²SCAN+rVV10": 0.0, "optB88-vdW": 0.0, "RPBE": 0.0}, {"member": "HCOOH", "note": "The precursor's carbon has no sink in the model's main runs, so any that stays shuts the face, and limits the growth by assumption. A lack of deposition by the precursor alone, or a window's upper end, is therefore no sign that it's stable. In the other limit, if its carbon can also become graphite with no barrier, which may be too easy, the precursor alone first goes on depositing at 550 °C in rev-vdW-DF2. Only bare C atoms and chains become graphite, so any other fragments can jam the face, and delay that by over 100 K. Near or below the simulated amounts of O*, DFT's layers rebuild the face or react, so their saturation is unsure, and a real face may go on reacting.", "rev-vdW-DF2": 0.0, "r²SCAN+rVV10": 0.0, "optB88-vdW": 0.0, "RPBE": 0.0}, {"member": "HI and then H2", "note": "The precursor's carbon has no sink in the model's main runs, so any that stays shuts the face, and limits the growth by assumption. A lack of deposition by the precursor alone, or a window's upper end, is therefore no sign that it's stable. In the other limit, if its carbon can also become graphite with no barrier, which may be too easy, the precursor alone first goes on depositing at 550 °C in rev-vdW-DF2. Only bare C atoms and chains become graphite, so any other fragments can jam the face, and delay that by over 100 K.", "rev-vdW-DF2": 0.0, "r²SCAN+rVV10": 0.0, "optB88-vdW": 0.0, "RPBE": 0.0}, {"member": "N2H4", "note": "The precursor's carbon has no sink in the model's main runs, so any that stays shuts the face, and limits the growth by assumption. A lack of deposition by the precursor alone, or a window's upper end, is therefore no sign that it's stable. In the other limit, if its carbon can also become graphite with no barrier, which may be too easy, the precursor alone first goes on depositing at 550 °C in rev-vdW-DF2. Only bare C atoms and chains become graphite, so any other fragments can jam the face, and delay that by over 100 K. Near or below the simulated amounts of C*, CN* and N*, DFT's layers rebuild the face or react, so their saturation is unsure, and a real face may go on reacting.", "rev-vdW-DF2": 0.0, "r²SCAN+rVV10": 0.0, "optB88-vdW": 0.0, "RPBE": 0.0}, {"member": "N2O", "note": "The precursor's carbon has no sink in the model's main runs, so any that stays shuts the face, and limits the growth by assumption. A lack of deposition by the precursor alone, or a window's upper end, is therefore no sign that it's stable. In the other limit, if its carbon can also become graphite with no barrier, which may be too easy, the precursor alone first goes on depositing at 550 °C in rev-vdW-DF2. Only bare C atoms and chains become graphite, so any other fragments can jam the face, and delay that by over 100 K. Near or below the simulated amounts of CN* and O*, DFT's layers rebuild the face or react, so their saturation is unsure, and a real face may go on reacting.", "rev-vdW-DF2": 0.0, "r²SCAN+rVV10": 0.0, "optB88-vdW": 0.0, "RPBE": 0.0}, {"member": "NH3", "note": "The precursor's carbon has no sink in the model's main runs, so any that stays shuts the face, and limits the growth by assumption. A lack of deposition by the precursor alone, or a window's upper end, is therefore no sign that it's stable. In the other limit, if its carbon can also become graphite with no barrier, which may be too easy, the precursor alone first goes on depositing at 550 °C in rev-vdW-DF2. Only bare C atoms and chains become graphite, so any other fragments can jam the face, and delay that by over 100 K. Near or below the simulated amounts of C*, DFT's layers rebuild the face or react, so their saturation is unsure, and a real face may go on reacting.", "rev-vdW-DF2": 0.0, "r²SCAN+rVV10": 0.0, "optB88-vdW": 0.0, "RPBE": 0.0}, {"member": "NH3 and then H2", "note": "The precursor's carbon has no sink in the model's main runs, so any that stays shuts the face, and limits the growth by assumption. A lack of deposition by the precursor alone, or a window's upper end, is therefore no sign that it's stable. In the other limit, if its carbon can also become graphite with no barrier, which may be too easy, the precursor alone first goes on depositing at 550 °C in rev-vdW-DF2. Only bare C atoms and chains become graphite, so any other fragments can jam the face, and delay that by over 100 K. Near or below the simulated amounts of CN*, DFT's layers rebuild the face or react, so their saturation is unsure, and a real face may go on reacting.", "rev-vdW-DF2": 0.0, "r²SCAN+rVV10": 0.0, "optB88-vdW": 0.0, "RPBE": 0.0}, {"member": "O2", "note": "With O2 or O3 alone, all 12 checked published processes of Co, Cu, Ni and W gave oxides, which can't grow in these cycles, so the growth of metallic Mo is probably false. The precursor's carbon has no sink in the model's main runs, so any that stays shuts the face, and limits the growth by assumption. A lack of deposition by the precursor alone, or a window's upper end, is therefore no sign that it's stable. In the other limit, if its carbon can also become graphite with no barrier, which may be too easy, the precursor alone first goes on depositing at 550 °C in rev-vdW-DF2. Only bare C atoms and chains become graphite, so any other fragments can jam the face, and delay that by over 100 K. Near or below the simulated amounts of O*, DFT's layers rebuild the face or react, so their saturation is unsure, and a real face may go on reacting.", "rev-vdW-DF2": 0.0, "r²SCAN+rVV10": 0.0, "optB88-vdW": 0.0, "RPBE": 0.0}, {"member": "O2 and then CH3OH", "note": "The precursor's carbon has no sink in the model's main runs, so any that stays shuts the face, and limits the growth by assumption. A lack of deposition by the precursor alone, or a window's upper end, is therefore no sign that it's stable. In the other limit, if its carbon can also become graphite with no barrier, which may be too easy, the precursor alone first goes on depositing at 550 °C in rev-vdW-DF2. Only bare C atoms and chains become graphite, so any other fragments can jam the face, and delay that by over 100 K. Near or below the simulated amounts of CN* and O*, DFT's layers rebuild the face or react, so their saturation is unsure, and a real face may go on reacting.", "rev-vdW-DF2": 0.0, "r²SCAN+rVV10": 0.0, "optB88-vdW": 0.0, "RPBE": 0.0}, {"member": "O2 and then H2", "note": "The precursor's carbon has no sink in the model's main runs, so any that stays shuts the face, and limits the growth by assumption. A lack of deposition by the precursor alone, or a window's upper end, is therefore no sign that it's stable. In the other limit, if its carbon can also become graphite with no barrier, which may be too easy, the precursor alone first goes on depositing at 550 °C in rev-vdW-DF2. Only bare C atoms and chains become graphite, so any other fragments can jam the face, and delay that by over 100 K. Near or below the simulated amounts of O*, DFT's layers rebuild the face or react, so their saturation is unsure, and a real face may go on reacting.", "rev-vdW-DF2": 0.0, "r²SCAN+rVV10": 0.0, "optB88-vdW": 0.0, "RPBE": 0.0}, {"member": "O2 and then NH3", "note": "The precursor's carbon has no sink in the model's main runs, so any that stays shuts the face, and limits the growth by assumption. A lack of deposition by the precursor alone, or a window's upper end, is therefore no sign that it's stable. In the other limit, if its carbon can also become graphite with no barrier, which may be too easy, the precursor alone first goes on depositing at 550 °C in rev-vdW-DF2. Only bare C atoms and chains become graphite, so any other fragments can jam the face, and delay that by over 100 K. Near or below the simulated amounts of CN* and O*, DFT's layers rebuild the face or react, so their saturation is unsure, and a real face may go on reacting.", "rev-vdW-DF2": 0.0, "r²SCAN+rVV10": 0.0, "optB88-vdW": 0.0, "RPBE": 0.0}, {"member": "O3", "note": "With O2 or O3 alone, all 12 checked published processes of Co, Cu, Ni and W gave oxides, which can't grow in these cycles, so the growth of metallic Mo is probably false. The precursor's carbon has no sink in the model's main runs, so any that stays shuts the face, and limits the growth by assumption. A lack of deposition by the precursor alone, or a window's upper end, is therefore no sign that it's stable. In the other limit, if its carbon can also become graphite with no barrier, which may be too easy, the precursor alone first goes on depositing at 550 °C in rev-vdW-DF2. Only bare C atoms and chains become graphite, so any other fragments can jam the face, and delay that by over 100 K. Near or below the simulated amounts of O*, DFT's layers rebuild the face or react, so their saturation is unsure, and a real face may go on reacting.", "rev-vdW-DF2": 0.0, "r²SCAN+rVV10": 0.0, "optB88-vdW": 0.0, "RPBE": 0.0}, {"member": "O3 and then H2", "note": "The precursor's carbon has no sink in the model's main runs, so any that stays shuts the face, and limits the growth by assumption. A lack of deposition by the precursor alone, or a window's upper end, is therefore no sign that it's stable. In the other limit, if its carbon can also become graphite with no barrier, which may be too easy, the precursor alone first goes on depositing at 550 °C in rev-vdW-DF2. Only bare C atoms and chains become graphite, so any other fragments can jam the face, and delay that by over 100 K. Near or below the simulated amounts of O*, DFT's layers rebuild the face or react, so their saturation is unsure, and a real face may go on reacting.", "rev-vdW-DF2": 0.0, "r²SCAN+rVV10": 0.0, "optB88-vdW": 0.0, "RPBE": 0.0}, {"member": "Si2H6", "note": "The precursor's carbon has no sink in the model's main runs, so any that stays shuts the face, and limits the growth by assumption. A lack of deposition by the precursor alone, or a window's upper end, is therefore no sign that it's stable. In the other limit, if its carbon can also become graphite with no barrier, which may be too easy, the precursor alone first goes on depositing at 550 °C in rev-vdW-DF2. Only bare C atoms and chains become graphite, so any other fragments can jam the face, and delay that by over 100 K. Near or below the simulated amounts of C*, DFT's layers rebuild the face or react, so their saturation is unsure, and a real face may go on reacting.", "rev-vdW-DF2": 0.0, "r²SCAN+rVV10": 0.0, "optB88-vdW": 0.0, "RPBE": 0.0}, {"member": "SiH(CH3)3", "note": "The precursor's carbon has no sink in the model's main runs, so any that stays shuts the face, and limits the growth by assumption. A lack of deposition by the precursor alone, or a window's upper end, is therefore no sign that it's stable. In the other limit, if its carbon can also become graphite with no barrier, which may be too easy, the precursor alone first goes on depositing at 550 °C in rev-vdW-DF2. Only bare C atoms and chains become graphite, so any other fragments can jam the face, and delay that by over 100 K. Near or below the simulated amounts of C*, DFT's layers rebuild the face or react, so their saturation is unsure, and a real face may go on reacting.", "rev-vdW-DF2": 0.0, "r²SCAN+rVV10": 0.0, "optB88-vdW": 0.0, "RPBE": 0.0}, {"member": "SiH4", "note": "The precursor's carbon has no sink in the model's main runs, so any that stays shuts the face, and limits the growth by assumption. A lack of deposition by the precursor alone, or a window's upper end, is therefore no sign that it's stable. In the other limit, if its carbon can also become graphite with no barrier, which may be too easy, the precursor alone first goes on depositing at 550 °C in rev-vdW-DF2. Only bare C atoms and chains become graphite, so any other fragments can jam the face, and delay that by over 100 K. Near or below the simulated amounts of C*, DFT's layers rebuild the face or react, so their saturation is unsure, and a real face may go on reacting.", "rev-vdW-DF2": 0.0, "r²SCAN+rVV10": 0.0, "optB88-vdW": 0.0, "RPBE": 0.0}, {"member": "Zn(C2H5)2", "note": "The precursor's carbon has no sink in the model's main runs, so any that stays shuts the face, and limits the growth by assumption. A lack of deposition by the precursor alone, or a window's upper end, is therefore no sign that it's stable. In the other limit, if its carbon can also become graphite with no barrier, which may be too easy, the precursor alone first goes on depositing at 550 °C in rev-vdW-DF2. Only bare C atoms and chains become graphite, so any other fragments can jam the face, and delay that by over 100 K. Zn leaves as fast as its vapour pressure in the model allows at 50 to 100 °C in rev-vdW-DF2; 200 to 250 °C in r²SCAN+rVV10; 50 to 100 °C in optB88-vdW. That rate is an upper bound, and the pressure can be several powers of ten off, so any etching, onset or end of growth there is unsure.", "rev-vdW-DF2": 0.0, "r²SCAN+rVV10": 0.0, "optB88-vdW": 0.0, "RPBE": 0.0}, {"member": "chd", "note": "The precursor's carbon has no sink in the model's main runs, so any that stays shuts the face, and limits the growth by assumption. A lack of deposition by the precursor alone, or a window's upper end, is therefore no sign that it's stable. In the other limit, if its carbon can also become graphite with no barrier, which may be too easy, the precursor alone first goes on depositing at 550 °C in rev-vdW-DF2. Only bare C atoms and chains become graphite, so any other fragments can jam the face, and delay that by over 100 K.", "rev-vdW-DF2": 0.0, "r²SCAN+rVV10": 0.0, "optB88-vdW": 0.0, "RPBE": 0.0}], "agreement": {"margin": 25.0, "all methods but RPBE": {"on_each_member's_sign": {"agree": 0, "disagree": 0, "too_close_to_tell": 30}, "on_each_pair's_order": {"agree": 0, "disagree": 0, "too_close_to_tell": 435}}, "all methods": {"on_each_member's_sign": {"agree": 0, "disagree": 0, "too_close_to_tell": 30}, "on_each_pair's_order": {"agree": 0, "disagree": 0, "too_close_to_tell": 435}}, "r²SCAN+rVV10 against rev-vdW-DF2": {"on_each_member's_sign": {"agree": 0, "disagree": 0, "too_close_to_tell": 30}, "on_each_pair's_order": {"agree": 0, "disagree": 0, "too_close_to_tell": 435}, "mean_difference": 0.0, "mean_absolute_difference_as_percent_of_the_mean_size": null, "mean_absolute_difference_in_changes_between_members_as_percent_of_their_mean_size": null}, "optB88-vdW against rev-vdW-DF2": {"on_each_member's_sign": {"agree": 0, "disagree": 0, "too_close_to_tell": 30}, "on_each_pair's_order": {"agree": 0, "disagree": 0, "too_close_to_tell": 435}, "mean_difference": 0.0, "mean_absolute_difference_as_percent_of_the_mean_size": null, "mean_absolute_difference_in_changes_between_members_as_percent_of_their_mean_size": null}, "RPBE against rev-vdW-DF2": {"on_each_member's_sign": {"agree": 0, "disagree": 0, "too_close_to_tell": 30}, "on_each_pair's_order": {"agree": 0, "disagree": 0, "too_close_to_tell": 435}, "mean_difference": 0.0, "mean_absolute_difference_as_percent_of_the_mean_size": null, "mean_absolute_difference_in_changes_between_members_as_percent_of_their_mean_size": null}}}]}